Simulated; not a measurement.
{"formula": "SrAg4P2", "space_group": "R-3m", "property": "Bader charges", "method": {"name": "r²SCAN, with Bader's analysis of the density", "program": "our DFT code", "known_error": "In our tests on over 100 crystals, our DFT code's and VASP's mean charges of an element differed by 0.01 e in the median, and by about 0.3 e at most, in perchlorates, where our DFT code's match a calculation with all the electrons."}, "notes": ["Sites are numbered by element in the order of the structure's list, and are given only where an element's atoms differ by 0.05 e or more.", "A Bader charge is not an oxidation state: in a salt it's usually smaller, and in an alloy it also counts how the atoms share the space.", "Our own script averages the atoms' charges, and gives any maximum of the density on a bond between two like atoms of a non-metal or metalloid to those atoms.", "Electrons between the atoms, as in an electride, count as an atom's unless the density has a maximum there."], "values": {"mean_charges_e": {"Sr": 1.45, "Ag": 0.09, "P": -0.91}, "charges_of_unlike_sites_e": {"Ag1": 0.16, "Ag2": 0.02}, "mean_basin_volumes_Å3": {"Sr": 18.7, "Ag": 18.3, "P": 23.6}}, "structure": {"cell": {"a": 4.473, "c": 24.073}, "sites": [["Sr", "3a", 0, 0, 0], ["Ag", "6c", 0, 0, 0.1463], ["Ag", "6c", 0, 0, 0.4273], ["P", "6c", 0, 0, 0.2547]], "relaxed_in": "r²SCAN", "starting_structure": "a guess, made by putting other elements into another crystal's structure, and relaxing or resizing it with learned potentials"}, "ground_state": {"method": "r²SCAN", "program": "our DFT code", "energy_above_hull_meV_per_atom": 76, "magnetic_order": "none"}, "run_times": {"this_property": ["Our DFT code, r²SCAN single point with Bader charges (7 atoms, 722 k-points): 30 s on 4 vCPUs (Intel Xeon)."]}}